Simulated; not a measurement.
{"series": "A free film of a compound in the phase wurtzite (P6₃mc) with (0001) faces, 6 layers of cations thick, in a 2×2 cell, at its crystal's own lattice, with 4 × (Cl⁻ added on the polarisation's positive face and H⁺ added on its negative one) in the cell", "what_changes": "the compound", "about": "These values are gathered from the members' own records, and the series may have further members that aren't given here. A pair of members is compared in the methods that have both. The methods disagree on it if two put it in opposite orders, each by more than any stated margin, and it's otherwise too close to tell if one is within that margin. Signs are counted likewise. A percentage is null where the mean size is within the margin. Agreement between methods doesn't show that they're right.", "quantities": [{"quantity": "the film's energy over the compound's usual crystal, against free HCl at 0 K, in meV per cation", "methods_and_checks": ["Single points, in VASP unless another code is named, on r²SCAN+rVV10 structures that the learned potential PET-MAD searched, at 0 K with static nuclei. One-shot HSE06 is HSE06's energy and levels on r²SCAN+rVV10's orbitals, without self-consistency. It hasn't been checked against measurements. A search with twice the effort, from another seed, found a lower form, by over 0.02 J/m², in 3 of 34 films with an ending or moved ions that keep their phase. The largest gain was 0.09 J/m², or 8% of their mean surface energy. The records give the forms so found, but a film with no such start may have missed as much."], "members": [{"member": "AlN", "note": "Its faces have over 11 μC/cm² of uncancelled charge. The gap of the film is closed in r²SCAN+rVV10, so electrons may have moved between its faces or into empty states. Its k-mesh is then too coarse, so its energies and the vacuum's step are unsure, and no band edge is given. The bare film that its change counts from is only metastable, 0.69 J/m² over one that has left the phase, in r²SCAN+rVV10.", "r²SCAN+rVV10": 96.1, "r²SCAN": 97.3, "PBEsol": 64.8, "LDA": 32.2}, {"member": "GaN", "note": "Its faces have over 11 μC/cm² of uncancelled charge. The relaxation of the film didn't fully settle, and a force of 0.03 eV/Å is left. The gap of the film is closed in r²SCAN+rVV10, so electrons may have moved between its faces or into empty states. Its k-mesh is then too coarse, so its energies and the vacuum's step are unsure, and no band edge is given.", "r²SCAN+rVV10": 37.7, "r²SCAN": 31.7, "PBEsol": 19.8, "LDA": -13.1}, {"member": "ZnO", "note": "Its faces have over 11 μC/cm² of uncancelled charge. The bare film that its change counts from is only metastable, 0.14 J/m² over one that has left the phase, in r²SCAN+rVV10. Some of its molecules are on no cation, and its levels depend on how those are turned, so they aren't compared.", "r²SCAN+rVV10": 102.2, "r²SCAN": 97.6, "PBEsol": 65.7, "LDA": 51.2, "one-shot HSE06": 101.5}], "agreement": {"margin": 3.0, "all methods": {"on_each_member's_sign": {"agree": 2, "disagree": 1}, "on_each_pair's_order": {"agree": 2, "disagree": 0, "too_close_to_tell": 1}}, "r²SCAN against r²SCAN+rVV10": {"on_each_member's_sign": {"agree": 3, "disagree": 0}, "on_each_pair's_order": {"agree": 2, "disagree": 0, "too_close_to_tell": 1}, "mean_difference": -3.13, "mean_absolute_difference_as_percent_of_the_mean_size": 5.0, "mean_absolute_difference_in_changes_between_members_as_percent_of_their_mean_size": 11.2}, "PBEsol against r²SCAN+rVV10": {"on_each_member's_sign": {"agree": 3, "disagree": 0}, "on_each_pair's_order": {"agree": 2, "disagree": 0, "too_close_to_tell": 1}, "mean_difference": -28.6, "mean_absolute_difference_as_percent_of_the_mean_size": 36.3, "mean_absolute_difference_in_changes_between_members_as_percent_of_their_mean_size": 28.8}, "LDA against r²SCAN+rVV10": {"on_each_member's_sign": {"agree": 2, "disagree": 1}, "on_each_pair's_order": {"agree": 3, "disagree": 0}, "mean_difference": -55.2, "mean_absolute_difference_as_percent_of_the_mean_size": 70.2, "mean_absolute_difference_in_changes_between_members_as_percent_of_their_mean_size": 20.3}}}, {"quantity": "the energy of the change from the bare film, against free HCl at 0 K, in eV for each pair of charges", "methods_and_checks": ["Single points, in VASP unless another code is named, on r²SCAN+rVV10 structures that the learned potential PET-MAD searched, at 0 K with static nuclei. One-shot HSE06 is HSE06's energy and levels on r²SCAN+rVV10's orbitals, without self-consistency. It hasn't been checked against measurements. A search with twice the effort, from another seed, found a lower form, by over 0.02 J/m², in 3 of 34 films with an ending or moved ions that keep their phase. The largest gain was 0.09 J/m², or 8% of their mean surface energy. The records give the forms so found, but a film with no such start may have missed as much."], "members": [{"member": "AlN", "note": "Its faces have over 11 μC/cm² of uncancelled charge. The gap of the film is closed in r²SCAN+rVV10, so electrons may have moved between its faces or into empty states. Its k-mesh is then too coarse, so its energies and the vacuum's step are unsure, and no band edge is given. The bare film that its change counts from is only metastable, 0.69 J/m² over one that has left the phase, in r²SCAN+rVV10.", "r²SCAN+rVV10": -3.586, "r²SCAN": -3.401, "PBEsol": -3.367, "LDA": -3.666}, {"member": "GaN", "note": "Its faces have over 11 μC/cm² of uncancelled charge. The relaxation of the film didn't fully settle, and a force of 0.03 eV/Å is left. The gap of the film is closed in r²SCAN+rVV10, so electrons may have moved between its faces or into empty states. Its k-mesh is then too coarse, so its energies and the vacuum's step are unsure, and no band edge is given.", "r²SCAN+rVV10": -3.618, "r²SCAN": -3.424, "PBEsol": -3.263, "LDA": -3.612}, {"member": "ZnO", "note": "Its faces have over 11 μC/cm² of uncancelled charge. The bare film that its change counts from is only metastable, 0.14 J/m² over one that has left the phase, in r²SCAN+rVV10. Some of its molecules are on no cation, and its levels depend on how those are turned, so they aren't compared.", "r²SCAN+rVV10": -1.634, "r²SCAN": -1.503, "PBEsol": -1.474, "LDA": -1.569}], "agreement": {"margin": 0.03, "all methods": {"on_each_member's_sign": {"agree": 3, "disagree": 0}, "on_each_pair's_order": {"agree": 2, "disagree": 1}}, "r²SCAN against r²SCAN+rVV10": {"on_each_member's_sign": {"agree": 3, "disagree": 0}, "on_each_pair's_order": {"agree": 2, "disagree": 0, "too_close_to_tell": 1}, "mean_difference": 0.17, "mean_absolute_difference_as_percent_of_the_mean_size": 5.8, "mean_absolute_difference_in_changes_between_members_as_percent_of_their_mean_size": 3.2}, "PBEsol against r²SCAN+rVV10": {"on_each_member's_sign": {"agree": 3, "disagree": 0}, "on_each_pair's_order": {"agree": 2, "disagree": 1}, "mean_difference": 0.245, "mean_absolute_difference_as_percent_of_the_mean_size": 8.3, "mean_absolute_difference_in_changes_between_members_as_percent_of_their_mean_size": 9.8}, "LDA against r²SCAN+rVV10": {"on_each_member's_sign": {"agree": 3, "disagree": 0}, "on_each_pair's_order": {"agree": 2, "disagree": 1}, "mean_difference": -0.003, "mean_absolute_difference_as_percent_of_the_mean_size": 1.7, "mean_absolute_difference_in_changes_between_members_as_percent_of_their_mean_size": 7.3}}}, {"quantity": "the vacuum's level beside the polarisation's negative face, over that beside its positive one, in eV", "methods_and_checks": ["Single points, in VASP unless another code is named, on r²SCAN+rVV10 structures that the learned potential PET-MAD searched, at 0 K with static nuclei. One-shot HSE06 is HSE06's energy and levels on r²SCAN+rVV10's orbitals, without self-consistency. It hasn't been checked against measurements. A search with twice the effort, from another seed, found a lower form, by over 0.02 J/m², in 3 of 34 films with an ending or moved ions that keep their phase. The largest gain was 0.09 J/m², or 8% of their mean surface energy. The records give the forms so found, but a film with no such start may have missed as much. With hydrogen on the faces, the levels depend on which of several nearly tied arrangements is lowest. In 33 of our first 94 watered films with several forms, those within 0.1 eV of each other differed by over 0.5 eV in the vacuum's step, and by up to 1.9 eV, or 30% of an ionisation energy."], "members": [{"member": "AlN", "note": "Its faces have over 11 μC/cm² of uncancelled charge. The gap of the film is closed in r²SCAN+rVV10, so electrons may have moved between its faces or into empty states. Its k-mesh is then too coarse, so its energies and the vacuum's step are unsure, and no band edge is given. The bare film that its change counts from is only metastable, 0.69 J/m² over one that has left the phase, in r²SCAN+rVV10.", "r²SCAN+rVV10": -4.9, "r²SCAN": -5.03, "PBEsol": -4.7, "LDA": -4.74}, {"member": "GaN", "note": "Its faces have over 11 μC/cm² of uncancelled charge. The relaxation of the film didn't fully settle, and a force of 0.03 eV/Å is left. The gap of the film is closed in r²SCAN+rVV10, so electrons may have moved between its faces or into empty states. Its k-mesh is then too coarse, so its energies and the vacuum's step are unsure, and no band edge is given.", "r²SCAN+rVV10": -4.83, "r²SCAN": -4.98, "PBEsol": -4.59, "LDA": -4.58}], "agreement": {"margin": 0.05, "all methods": {"on_each_member's_sign": {"agree": 2, "disagree": 0}, "on_each_pair's_order": {"agree": 0, "disagree": 0, "too_close_to_tell": 1}}, "r²SCAN against r²SCAN+rVV10": {"on_each_member's_sign": {"agree": 2, "disagree": 0}, "on_each_pair's_order": {"agree": 0, "disagree": 0, "too_close_to_tell": 1}, "mean_difference": -0.14, "mean_absolute_difference_as_percent_of_the_mean_size": 2.9, "mean_absolute_difference_in_changes_between_members_as_percent_of_their_mean_size": 28.6}, "PBEsol against r²SCAN+rVV10": {"on_each_member's_sign": {"agree": 2, "disagree": 0}, "on_each_pair's_order": {"agree": 1, "disagree": 0}, "mean_difference": 0.22, "mean_absolute_difference_as_percent_of_the_mean_size": 4.5, "mean_absolute_difference_in_changes_between_members_as_percent_of_their_mean_size": 57.1}, "LDA against r²SCAN+rVV10": {"on_each_member's_sign": {"agree": 2, "disagree": 0}, "on_each_pair's_order": {"agree": 1, "disagree": 0}, "mean_difference": 0.205, "mean_absolute_difference_as_percent_of_the_mean_size": 4.2, "mean_absolute_difference_in_changes_between_members_as_percent_of_their_mean_size": 128.6}}}, {"quantity": "the polar shift in the film's middle, as a percentage of the crystal's", "methods_and_checks": ["Single points, in VASP unless another code is named, on r²SCAN+rVV10 structures that the learned potential PET-MAD searched, at 0 K with static nuclei. One-shot HSE06 is HSE06's energy and levels on r²SCAN+rVV10's orbitals, without self-consistency. It hasn't been checked against measurements. A search with twice the effort, from another seed, found a lower form, by over 0.02 J/m², in 3 of 34 films with an ending or moved ions that keep their phase. The largest gain was 0.09 J/m², or 8% of their mean surface energy. The records give the forms so found, but a film with no such start may have missed as much. With hydrogen on the faces, the levels depend on which of several nearly tied arrangements is lowest. In 33 of our first 94 watered films with several forms, those within 0.1 eV of each other differed by over 0.5 eV in the vacuum's step, and by up to 1.9 eV, or 30% of an ionisation energy."], "members": [{"member": "AlN", "note": "Its faces have over 11 μC/cm² of uncancelled charge. The gap of the film is closed in r²SCAN+rVV10, so electrons may have moved between its faces or into empty states. Its k-mesh is then too coarse, so its energies and the vacuum's step are unsure, and no band edge is given. The bare film that its change counts from is only metastable, 0.69 J/m² over one that has left the phase, in r²SCAN+rVV10.", "r²SCAN+rVV10": 116.0}, {"member": "GaN", "note": "Its faces have over 11 μC/cm² of uncancelled charge. The relaxation of the film didn't fully settle, and a force of 0.03 eV/Å is left. The gap of the film is closed in r²SCAN+rVV10, so electrons may have moved between its faces or into empty states. Its k-mesh is then too coarse, so its energies and the vacuum's step are unsure, and no band edge is given.", "r²SCAN+rVV10": 108.0}, {"member": "ZnO", "note": "Its faces have over 11 μC/cm² of uncancelled charge. The bare film that its change counts from is only metastable, 0.14 J/m² over one that has left the phase, in r²SCAN+rVV10. Some of its molecules are on no cation, and its levels depend on how those are turned, so they aren't compared.", "r²SCAN+rVV10": 103.0}]}]}